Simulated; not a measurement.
{"material": "R-3 CaSnF₆(01-12) on I-42d AgAlS₂(110)", "family": "junctions of semiconductors and insulators", "design": {"substrate": "AgAlS2", "film": "CaSnF6", "fit": 1}, "method": "One abrupt interface between two stoichiometric slabs in vacuum, at 0 K, with the film strained to the substrate. Indices are on the axes of each space group's standard setting. Each crystal was relaxed beforehand in r²SCAN+rVV10 in VASP. The learned potential PET-MAD ranked its faces and endings, and with D3 chose the arrangement, and but for magnetic metals and some other magnets set the film's thinning and inner displacements and each slab's far face, which DFT holds as they are. r²SCAN+rVV10 in our DFT code (PAW, 480 eV, dipole correction) relaxed up to 6 Å on each side of the interface, and the same atoms of each slab alone, for up to three pairs of endings. The values are those of the pair with the highest work of separation less the cost of its two cuts, which is the potential's less what the bare slabs gain in DFT. Band edges are those of the unstrained bulk crystals in HSE06, plus any spin–orbit shift from r²SCAN in VASP, lined up by the atoms' potentials in each slab's middle, and followed to the interface along any field there.", "check_against_measurements": {"summary": "The valence offsets were compared with published measurements on 103 pairs, whatever face was measured, and the conduction offsets on 40, many of them derived from measured gaps. They were 0.91 and 0.93 eV off (root mean square). Half of the valence offsets were within 0.38 eV, but 19 missed by over 1 eV, and the worst by 3.9 eV. Sorted afterwards, those with a face that is said to be made neutral by a partly filled plane, or with a warning of a field, did no better than predicting no change, and those with a gap of over 6 eV were about 1.2 eV off. The work and the dipole are unchecked. About a fifth of the library was added after this comparison: most of its magnets, ordered alloys and semimetals, every crystal of over 24 atoms, and those with Pr, Nd or a noble gas.", "properties": {"valence offset": {"bar": "missed, with a mean error in a change of 0.92 eV, against a bar of 0.35 and 1.76 for predicting no change", "least_change_taken_as_resolved": "0.95 eV"}, "conduction offset": {"bar": "missed, with a mean error in a change of 0.70 eV, against a bar of 0.35 and 1.42 for predicting no change", "least_change_taken_as_resolved": "0.95 eV"}}}, "known_limit": "Our DFT code often warns that a k-mesh, which is shifted off Γ, lacks the crystal's symmetry. For 107 bulk crystals with that warning, the HSE06 gaps were within 0.1 eV of VASP's. Its effect on the slabs is untested.", "warnings": ["Nothing tests how far the two crystals would react in time, or whether this interface could be grown. Other faces, endings or oxygen contents can give very different values."], "caution": "Some of these results are doubtful; see the notes after them.", "substrate": {"formula": "AgAlS2", "space_group": "I-42d", "lattice_lengths_A": [5.707, 5.707, 10.278], "face": "(110)", "cells_in_the_ending": 1, "outer_planes_before_relaxing": "AgAlS, S at 0.4 Å, AgAlS at 2.1 Å, S at 2.4 Å", "on_the_relaxed_bare_face": "each element's outermost atom lies at a depth of 0.0 Å for S, 1.0 Å for Ag and 1.0 Å for Al", "hse06_gap_eV": 3.19, "r2scan_rvv10_gap_without_spin_orbit_coupling_eV": 2.51, "spin_orbit_coupling_included": true, "bare_ionisation_energy_eV": 6.93, "bare_electron_affinity_eV": 3.74}, "film": {"formula": "CaSnF6", "space_group": "R-3", "lattice_lengths_A": [5.176, 5.176, 15.222], "face": "(01-12)", "cells_in_the_ending": 1, "outer_planes_before_relaxing": "F, F₂ at 1.2 Å, CaSn at 1.8 Å, F₂ at 2.4 Å (the cut goes through a plane of F₂, and leaves it partly filled, with F)", "on_the_relaxed_bare_face": "each element's outermost atom lies at a depth of 0.0 Å for F, 1.7 Å for Sn and 1.8 Å for Ca", "note": "The lattice lengths are the unstrained crystal's, and the bare levels the strained film's.", "hse06_gap_eV": 7.97, "r2scan_rvv10_gap_without_spin_orbit_coupling_eV": 6.47, "spin_orbit_coupling_included": true, "bare_ionisation_energy_eV": 11.68, "bare_electron_affinity_eV": 3.71}, "fit": "4 cells of CaSnF₆(01-12) on 3 of AgAlS₂(110), with [2-1-10] along [001], in 124.4 Å² and 268 atoms; the film is strained by +2.8% and −0.7% in the plane and +0.1% along its normal", "values": {"valence_offset_eV": -5.2, "conduction_offset_eV": -0.42, "work_of_separation_J_per_m2": 0.63, "shortest_distance_across_A": 1.73, "interface_dipole_eV": -0.44, "alignment": "staggered (type II), with the lower conduction edge in CaSnF₆ and the higher valence edge in AgAlS₂"}, "standard_errors": {}, "definitions": {"valence_offset_eV": "The film's valence edge less the substrate's.", "conduction_offset_eV": "The film's conduction edge less the substrate's.", "work_of_separation_J_per_m2": "The energy to part the interface into two relaxed slabs, with the film still strained.", "shortest_distance_across_A": "The shortest distance between an atom of the substrate and one of the film.", "interface_dipole_eV": "How far joining raises the film's levels against the substrate's, from where a common vacuum level puts them."}, "search": ["the learned potential PET-MAD, with D3's dispersion, relaxed 32 placings, and has a work of separation of 0.72 J/m² for this one", "AgAlS₂ ends, before relaxing and in one cell of its face, in AgAlS, S at 0.4 Å, AgAlS at 2.1 Å, S at 2.4 Å", "CaSnF₆ ends, before relaxing and in one cell of its face, in F, F₂ at 1.2 Å, CaSn at 1.8 Å, F₂ at 2.4 Å (the cut goes through a plane of F₂, and leaves it partly filled, with F)"], "other_endings": [], "bonding": "shortest distance across 1.73 Å (F–Al, the film's atom first); contacts within 1.17 times their covalent radii and 0.7 Å of both atoms' shortest: F–Al 3.2 per nm² at 1.73–1.96 Å, Sn–S 0.8 per nm² at 2.54 Å, Ca–S 2.4 per nm² at 2.74–3.02 Å", "structure": {"cell_A": [[-8.083, 6.348, 0.0], [-3.437, -12.696, 0.0], [0.0, 0.0, 50.4]], "symbols": "S Ag Al S S Ag Al S S Ag Al S S Ag Al S S Ag Al S S Ag Al S S Ag Al S S Ag Al S S Ag Al S S Ag Al S S Ag Al S S Ag Al S S Ag Al S S Ag Al S S Ag Al S S Ag Al S S Ag Al S S Ag Al S S Ag Al S S Ag Al S S Ag Al S S Ag Al S S Ag Al S S Ag Al S S Ag Al S S Ag Al S S Ag Al S F F F Ca Sn F F F F F F Ca Sn F F F F F F Ca Sn F F F F F F Ca Sn F F F F F F Ca Sn F F F F F F Ca Sn F F F F F F Ca Sn F F F F F F Ca Sn F F F F F F Ca Sn F F F F F F Ca Sn F F F F F F Ca Sn F F F F F F Ca Sn F F F F F F Ca Sn F F F F F F Ca Sn F F F F F F Ca Sn F F F F F F Ca Sn F F F F F F Ca Sn F F F F F F Ca Sn F F F F F F Ca Sn F F F F F F Ca Sn F F F", "substrate_atoms": 108, "positions_from_the_learned_potential_A": [[-8.43, 3.83, 6.76], [-4.73, -6.71, 7.74], [-2.02, -3.35, 7.81], [-2.53, -5.47, 7.43], [-3.46, -2.31, 9.15], [-6.01, -3.07, 9.06], [-3.26, -0.05, 9.28], [-7.68, 0.72, 9.53], [-2.83, -5.72, 11.14], [-2.48, -3.21, 11.34], [-4.98, -6.35, 11.33], [-8.19, 4.1, 11.46], [-7.43, 0.93, 13.16], [-3.27, -0.0, 13.34], [-7.31, 3.17, 13.34], [-3.61, -2.52, 13.51], [-8.43, 3.83, 15.18], [-4.99, -6.35, 15.35], [-2.49, -3.17, 15.35], [-2.62, -5.41, 15.53], [-3.39, -2.24, 17.19], [-5.76, -3.17, 17.37], [-3.27, -0.0, 17.37], [-7.65, 0.65, 17.55], [-2.83, -5.69, 19.21], [-2.33, -3.21, 19.32], [-5.0, -6.32, 19.42], [-8.09, 4.1, 19.59], [-7.3, 0.9, 21.32], [-1.73, -6.15, 21.48], [-5.87, -3.17, 21.41], [-3.7, -2.51, 21.36], [-8.44, 3.85, 23.17], [-4.61, -6.4, 23.14], [-2.49, -3.23, 23.1], [-2.46, -5.33, 23.71], [-5.33, -8.87, 6.76], [-6.28, -0.36, 7.74], [-7.0, -9.7, 7.81], [-4.08, 0.88, 7.43], [-8.45, -8.65, 9.15], [-7.55, 3.28, 9.06], [-8.24, -6.4, 9.28], [-1.15, 0.72, 9.53], [-4.38, 0.62, 11.14], [-4.03, 3.14, 11.34], [-6.53, 0.0, 11.33], [-5.1, -8.6, 11.46], [-4.34, -11.76, 13.16], [-8.25, -6.35, 13.34], [-4.21, -9.52, 13.34], [-5.16, 3.83, 13.51], [-5.33, -8.87, 15.18], [-6.53, 0.0, 15.35], [-4.04, 3.17, 15.35], [-4.17, 0.93, 15.53], [-8.38, -8.59, 17.19], [-7.31, 3.17, 17.37], [-8.25, -6.35, 17.37], [-1.12, 0.65, 17.55], [-4.4, 0.68, 19.19], [-7.49, -9.49, 19.43], [-6.54, -0.01, 19.41], [-5.14, -8.55, 19.58], [-4.43, -11.68, 21.11], [-3.26, -0.04, 21.39], [-7.18, 3.16, 21.48], [-4.98, 3.73, 21.74], [-5.29, -8.88, 23.41], [-5.68, -0.2, 23.07], [-3.98, 2.93, 23.66], [-3.44, 0.68, 23.95], [-6.88, -2.52, 6.76], [-7.83, 5.99, 7.74], [-8.55, -3.35, 7.81], [-9.06, -5.47, 7.43], [-10.0, -2.31, 9.15], [-4.46, -9.42, 9.06], [-9.79, -0.05, 9.28], [-6.13, -5.62, 9.53], [-9.36, -5.72, 11.14], [-9.01, -3.21, 11.34], [-11.51, -6.35, 11.33], [-6.65, -2.25, 11.46], [-5.89, -5.41, 13.16], [-9.8, -0.0, 13.34], [-5.76, -3.17, 13.34], [-10.15, -2.52, 13.51], [-6.88, -2.52, 15.18], [0.0, 0.0, 15.35], [-9.03, -3.17, 15.35], [-9.15, -5.41, 15.53], [-9.93, -2.24, 17.19], [-4.21, -9.52, 17.37], [-1.72, -6.35, 17.37], [-6.11, -5.69, 17.55], [-9.32, -5.76, 19.27], [-9.06, -3.26, 19.37], [-11.49, -6.35, 19.39], [-6.72, -2.25, 19.52], [-6.0, -5.42, 21.22], [-8.34, -6.38, 21.71], [-4.25, -9.45, 21.47], [-10.21, -2.39, 21.44], [-6.9, -2.42, 23.24], [-11.21, -6.48, 22.92], [-9.07, -3.06, 23.25], [-9.3, -5.21, 23.71], [-3.64, -3.08, 43.64], [-2.49, 1.27, 42.48], [-5.02, -0.9, 42.41], [-4.61, 1.19, 41.81], [-4.15, -10.68, 41.93], [-0.26, 0.17, 41.33], [-2.74, -1.92, 41.3], [-4.88, -10.42, 40.1], [-4.15, 0.5, 39.78], [-2.6, -3.22, 38.57], [-1.48, -0.6, 38.55], [-4.49, -11.13, 37.99], [-4.94, 0.77, 37.99], [-4.35, -1.03, 37.42], [-3.25, 1.62, 37.4], [-1.71, -2.17, 36.2], [-4.11, -11.9, 35.91], [-3.17, 0.18, 34.71], [-5.51, -9.87, 34.69], [-5.37, 0.23, 34.12], [-1.48, 1.02, 34.12], [-0.88, -0.78, 33.55], [-3.52, -2.89, 33.54], [-2.28, 1.25, 32.33], [-4.98, -0.54, 32.05], [-11.23, -5.91, 30.84], [-2.35, -1.68, 30.82], [-1.9, 0.48, 30.25], [-5.79, -0.31, 30.25], [-4.91, -10.05, 29.63], [-4.1, 0.44, 29.59], [-2.45, -3.23, 28.41], [-1.55, -0.01, 28.05], [-3.72, -1.13, 26.81], [-3.12, 1.79, 26.98], [-5.88, -1.29, 26.92], [-2.31, 0.14, 26.19], [-1.18, -1.44, 25.88], [-4.14, -11.33, 25.89], [-3.12, -2.43, 24.48], [-3.34, -11.01, 43.64], [-2.18, -6.66, 42.48], [-4.72, -8.84, 42.41], [-4.31, -6.74, 41.81], [-8.49, 0.43, 41.93], [-8.04, -1.42, 41.33], [-10.52, -3.51, 41.3], [-9.22, 0.69, 40.1], [-3.85, -7.43, 39.78], [-10.38, -4.81, 38.57], [-9.26, -2.19, 38.55], [-8.84, -0.02, 37.99], [-4.64, -7.16, 37.99], [-4.05, -8.97, 37.42], [-2.94, -6.32, 37.4], [-9.49, -3.76, 36.2], [-8.45, -0.79, 35.91], [-2.87, -7.75, 34.71], [-1.78, -5.11, 34.69], [-5.07, -7.71, 34.12], [-9.26, -0.56, 34.12], [-8.66, -2.37, 33.55], [-3.22, -10.83, 33.54], [-1.98, -6.68, 32.33], [-4.68, -8.48, 32.05], [-7.49, -1.15, 30.84], [-10.13, -3.27, 30.82], [-9.68, -1.11, 30.25], [-5.49, -8.25, 30.25], [-9.27, 1.06, 29.68], [-3.77, -7.5, 29.61], [-10.32, -4.85, 28.44], [-8.84, -1.72, 28.27], [-3.19, -8.69, 26.91], [-2.06, -6.14, 26.71], [-5.33, -9.06, 26.57], [-9.52, -1.62, 26.43], [-9.04, -3.51, 26.22], [-7.79, -0.93, 25.81], [-9.88, -1.97, 24.43], [-7.68, 0.1, 43.64], [-6.53, 4.45, 42.48], [-9.06, 2.27, 42.41], [-0.57, -1.98, 41.81], [-8.19, -7.51, 41.93], [-4.3, 3.34, 41.33], [-6.78, 1.25, 41.3], [-8.92, -7.25, 40.1], [-8.19, 3.68, 39.78], [-6.65, -0.05, 38.57], [-5.52, 2.57, 38.55], [-8.53, -7.96, 37.99], [-0.9, -2.4, 37.99], [-8.39, 2.14, 37.42], [-7.29, 4.79, 37.4], [-5.75, 1.0, 36.2], [-8.15, -8.73, 35.91], [-7.22, 3.36, 34.71], [-9.56, -6.7, 34.69], [-1.33, -2.95, 34.12], [-5.52, 4.2, 34.12], [-4.93, 2.39, 33.55], [-7.56, 0.28, 33.54], [-6.32, 4.43, 32.33], [-9.03, 2.63, 32.05], [-7.19, -9.09, 30.84], [-6.39, 1.49, 30.82], [-5.95, 3.65, 30.25], [-1.75, -3.49, 30.25], [-8.99, -6.89, 29.64], [-8.12, 3.66, 29.62], [-6.61, 0.06, 28.5], [-5.47, 3.09, 28.04], [-7.89, 2.42, 26.41], [-6.39, 4.76, 26.05], [-2.09, -3.73, 26.23], [-6.01, 2.86, 26.2], [-5.57, 0.96, 26.21], [-7.51, -9.12, 25.39], [-5.83, 2.59, 24.21], [-7.38, -7.84, 43.64], [-6.23, -3.49, 42.48], [-8.76, -5.66, 42.41], [-8.35, -3.57, 41.81], [-4.45, -2.74, 41.93], [-4.0, -4.59, 41.33], [-6.48, -6.68, 41.3], [-5.18, -2.48, 40.1], [-7.89, -4.26, 39.78], [-6.34, -7.98, 38.57], [-5.22, -5.36, 38.55], [-4.79, -3.2, 37.99], [-8.68, -3.99, 37.99], [-8.09, -5.79, 37.42], [-6.99, -3.15, 37.4], [-5.45, -6.93, 36.2], [-4.41, -3.97, 35.91], [-6.91, -4.58, 34.71], [-5.82, -1.94, 34.69], [-9.11, -4.53, 34.12], [-5.22, -3.74, 34.12], [-4.62, -5.54, 33.55], [-7.26, -7.65, 33.54], [-6.02, -3.51, 32.33], [-8.72, -5.3, 32.05], [-3.45, -4.32, 30.84], [-6.09, -6.45, 30.82], [-5.64, -4.28, 30.25], [-9.53, -5.07, 30.25], [-5.32, -2.07, 29.4], [-7.83, -4.28, 29.64], [-6.22, -8.12, 28.41], [-5.36, -5.39, 28.35], [-7.71, -5.97, 26.85], [-6.6, -3.36, 27.03], [-9.9, -5.61, 26.38], [-5.93, -5.17, 26.49], [-5.13, -6.93, 26.06], [-4.24, -4.15, 26.28], [-6.27, -5.05, 24.6]], "relaxed_positions_A": [[-8.43, 3.83, 6.76], [-4.73, -6.71, 7.74], [-2.02, -3.35, 7.81], [-2.53, -5.47, 7.43], [-3.46, -2.31, 9.15], [-6.01, -3.07, 9.06], [-3.26, -0.05, 9.28], [-7.68, 0.72, 9.53], [-2.83, -5.72, 11.14], [-2.48, -3.21, 11.34], [-4.98, -6.35, 11.33], [-8.19, 4.1, 11.46], [-7.43, 0.93, 13.16], [-3.27, 0.0, 13.34], [-7.31, 3.17, 13.34], [-3.61, -2.52, 13.51], [-8.43, 3.83, 15.18], [-4.99, -6.35, 15.35], [-2.49, -3.17, 15.35], [-2.62, -5.41, 15.53], [-3.39, -2.24, 17.19], [-5.76, -3.17, 17.37], [-3.27, 0.0, 17.37], [-7.65, 0.65, 17.55], [-2.84, -5.68, 19.21], [-2.35, -3.19, 19.32], [-5.01, -6.31, 19.42], [-8.1, 4.1, 19.61], [-7.3, 0.9, 21.32], [-1.73, -6.11, 21.47], [-5.86, -3.17, 21.42], [-3.7, -2.49, 21.39], [-8.44, 3.84, 23.22], [-4.57, -6.42, 23.13], [-2.51, -3.23, 23.12], [-2.43, -5.33, 23.74], [-5.33, -8.87, 6.76], [-6.28, -0.36, 7.74], [-7.0, -9.7, 7.81], [-4.08, 0.88, 7.43], [-8.45, -8.65, 9.15], [-7.55, 3.28, 9.06], [-8.24, -6.4, 9.28], [-1.15, 0.72, 9.53], [-4.38, 0.62, 11.14], [-4.03, 3.14, 11.34], [-6.53, 0.0, 11.33], [-5.1, -8.6, 11.46], [-4.34, -11.76, 13.16], [-8.25, -6.35, 13.34], [-4.21, -9.52, 13.34], [-5.16, 3.83, 13.51], [-5.33, -8.87, 15.18], [-6.53, 0.0, 15.35], [-4.04, 3.17, 15.35], [-4.17, 0.93, 15.53], [-8.38, -8.59, 17.19], [-7.31, 3.17, 17.37], [-8.25, -6.35, 17.37], [-1.12, 0.65, 17.55], [-4.42, 0.69, 19.18], [-7.49, -9.47, 19.41], [-6.55, -0.01, 19.39], [-5.13, -8.55, 19.59], [-4.38, -11.69, 21.15], [-3.21, -0.02, 21.31], [-7.2, 3.17, 21.49], [-5.0, 3.74, 21.74], [-5.3, -8.9, 23.4], [-5.64, -0.16, 22.95], [-4.0, 2.9, 23.62], [-3.44, 0.65, 23.99], [-6.88, -2.52, 6.76], [-7.83, 5.99, 7.74], [-8.55, -3.35, 7.81], [-9.06, -5.47, 7.43], [-10.0, -2.31, 9.15], [-4.46, -9.42, 9.06], [-9.79, -0.05, 9.28], [-6.13, -5.62, 9.53], [-9.36, -5.72, 11.14], [-9.01, -3.21, 11.34], [-11.51, -6.35, 11.33], [-6.65, -2.25, 11.46], [-5.89, -5.41, 13.16], [-9.8, 0.0, 13.34], [-5.76, -3.17, 13.34], [-10.15, -2.52, 13.51], [-6.88, -2.52, 15.18], [0.0, 0.0, 15.35], [-9.03, -3.17, 15.35], [-9.15, -5.41, 15.53], [-9.93, -2.24, 17.19], [-4.21, -9.52, 17.37], [-1.72, -6.35, 17.37], [-6.11, -5.69, 17.55], [-9.32, -5.76, 19.27], [-9.06, -3.27, 19.35], [-11.5, -6.34, 19.38], [-6.72, -2.25, 19.55], [-5.97, -5.42, 21.25], [-8.35, -6.37, 21.64], [-4.24, -9.45, 21.46], [-10.19, -2.36, 21.43], [-6.88, -2.39, 23.28], [-11.16, -6.51, 22.98], [-9.06, -3.05, 23.22], [-9.24, -5.2, 23.69], [-3.57, -3.21, 43.63], [-2.42, 1.14, 42.47], [-4.95, -1.04, 42.4], [-4.55, 1.06, 41.8], [-4.08, -10.82, 41.92], [-0.19, 0.03, 41.32], [-2.67, -2.06, 41.3], [-4.81, -10.56, 40.1], [-4.08, 0.37, 39.77], [-2.54, -3.36, 38.56], [-1.41, -0.74, 38.54], [-4.42, -11.27, 37.98], [-4.87, 0.63, 37.98], [-4.28, -1.17, 37.41], [-3.18, 1.48, 37.4], [-1.64, -2.31, 36.19], [-4.04, -12.04, 35.9], [-3.11, 0.05, 34.7], [-5.45, -10.01, 34.68], [-5.3, 0.09, 34.11], [-1.41, 0.89, 34.11], [-0.82, -0.92, 33.55], [-3.45, -3.03, 33.53], [-2.21, 1.12, 32.32], [-4.92, -0.68, 32.04], [-11.16, -6.05, 30.83], [-2.28, -1.82, 30.81], [-1.84, 0.34, 30.25], [-5.72, -0.45, 30.25], [-4.8, -10.19, 29.72], [-4.04, 0.4, 29.68], [-2.36, -3.36, 28.42], [-1.52, -0.01, 28.05], [-3.7, -1.09, 26.9], [-3.08, 1.81, 27.0], [-5.83, -1.32, 26.47], [-2.31, 0.15, 26.2], [-1.21, -1.45, 25.93], [-4.12, -11.33, 25.9], [-3.15, -2.45, 24.52], [-3.27, -11.15, 43.63], [-2.11, -6.8, 42.47], [-4.65, -8.97, 42.4], [-4.24, -6.88, 41.8], [-8.42, 0.29, 41.92], [-7.97, -1.55, 41.32], [-10.45, -3.64, 41.3], [-9.15, 0.55, 40.1], [-3.78, -7.57, 39.77], [-10.32, -4.94, 38.56], [-9.19, -2.32, 38.54], [-8.77, -0.16, 37.98], [-4.57, -7.3, 37.98], [-3.98, -9.1, 37.41], [-2.88, -6.46, 37.4], [-9.42, -3.89, 36.19], [-8.38, -0.93, 35.9], [-2.8, -7.89, 34.7], [-1.71, -5.25, 34.68], [-5.0, -7.84, 34.11], [-9.19, -0.7, 34.11], [-8.6, -2.5, 33.55], [-3.15, -10.96, 33.53], [-1.91, -6.82, 32.32], [-4.61, -8.61, 32.04], [-7.42, -1.29, 30.83], [-10.06, -3.41, 30.81], [-9.62, -1.24, 30.25], [-5.42, -8.38, 30.25], [-9.16, 0.93, 29.72], [-3.71, -7.58, 29.66], [-10.25, -4.98, 28.45], [-8.9, -1.72, 28.24], [-3.23, -8.69, 26.9], [-2.13, -6.13, 26.75], [-5.33, -9.07, 26.42], [-9.58, -1.59, 26.41], [-9.04, -3.48, 26.26], [-7.88, -0.83, 25.8], [-9.9, -1.99, 24.42], [-7.61, -0.04, 43.63], [-6.46, 4.31, 42.47], [-8.99, 2.13, 42.4], [-0.5, -2.12, 41.8], [-8.12, -7.64, 41.92], [-4.23, 3.21, 41.32], [-6.71, 1.12, 41.3], [-8.85, -7.38, 40.1], [-8.12, 3.54, 39.77], [-6.58, -0.18, 38.56], [-5.45, 2.44, 38.54], [-8.46, -8.1, 37.98], [-0.83, -2.54, 37.98], [-8.32, 2.01, 37.41], [-7.22, 4.65, 37.4], [-5.68, 0.87, 36.19], [-8.08, -8.87, 35.9], [-7.15, 3.22, 34.7], [-9.49, -6.83, 34.68], [-1.26, -3.08, 34.11], [-5.45, 4.06, 34.11], [-4.86, 2.26, 33.55], [-7.49, 0.15, 33.53], [-6.26, 4.29, 32.32], [-8.96, 2.5, 32.04], [-7.12, -9.22, 30.83], [-6.32, 1.35, 30.81], [-5.88, 3.52, 30.25], [-1.68, -3.62, 30.25], [-8.9, -7.02, 29.69], [-8.05, 3.55, 29.66], [-6.42, -0.29, 28.42], [-5.47, 3.12, 28.03], [-7.88, 2.45, 26.48], [-6.39, 4.8, 26.06], [-2.07, -3.74, 26.2], [-6.01, 2.89, 26.17], [-5.58, 0.98, 26.25], [-7.53, -9.12, 25.37], [-5.84, 2.56, 24.2], [-7.31, -7.97, 43.63], [-6.16, -3.62, 42.47], [-8.69, -5.8, 42.4], [-8.28, -3.7, 41.8], [-4.38, -2.88, 41.92], [-3.93, -4.73, 41.32], [-6.41, -6.82, 41.3], [-5.11, -2.62, 40.1], [-7.82, -4.39, 39.77], [-6.27, -8.12, 38.56], [-5.15, -5.5, 38.54], [-4.72, -3.34, 37.98], [-8.61, -4.13, 37.98], [-8.02, -5.93, 37.41], [-6.92, -3.28, 37.4], [-5.38, -7.07, 36.19], [-4.34, -4.11, 35.9], [-6.84, -4.71, 34.7], [-5.75, -2.07, 34.68], [-9.04, -4.67, 34.11], [-5.15, -3.87, 34.11], [-4.55, -5.68, 33.55], [-7.19, -7.79, 33.53], [-5.95, -3.64, 32.32], [-8.66, -5.44, 32.04], [-3.38, -4.46, 30.83], [-6.02, -6.58, 30.81], [-5.57, -4.42, 30.25], [-9.46, -5.21, 30.25], [-5.11, -2.25, 29.69], [-7.77, -4.39, 29.67], [-6.11, -8.26, 28.4], [-5.34, -5.46, 28.34], [-7.71, -5.92, 26.87], [-6.56, -3.32, 27.08], [-9.89, -5.59, 26.33], [-5.93, -5.13, 26.49], [-5.16, -6.91, 26.07], [-4.25, -4.09, 26.33], [-6.24, -4.98, 24.61]], "largest_force_eV_per_A": 0.073}, "notes_on_the_results": {"warnings": ["CaSnF₆'s bare levels, and so the dipole, are those of its partly filled plane, and may be far from a real surface's. So may the line-up, where the crystals hardly bond.", "The joined cell has rearranged, moving an atom of F in CaSnF₆ by 2.5 Å, and another search could end elsewhere.", "The crystals have begun to react or mix, and the values include that. These atoms have lost at least half of their shortest bonds to their own crystal, and are bonded to the other: 1 F of CaSnF₆ (from Sn to Al)."]}, "run_times": ["structure search with the learned potential PET-MAD and D3 (268 atoms): 571 s on 16 vCPUs (Intel Xeon).", "r²SCAN+rVV10 potentials and edges of a bulk crystal in our DFT code, 2 runs (8 atoms): 5 to 6 s each on 16 vCPUs (AMD EPYC).", "HSE06 band edges of a bulk crystal in our DFT code, 2 runs (8 atoms): 7 to 9 s each on 16 vCPUs (AMD EPYC).", "r²SCAN+rVV10 relaxation of a slab in our DFT code, 3 runs (108 to 268 atoms): 129 to 2,804 s each on 16 vCPUs (Intel Xeon).", "r²SCAN+rVV10 single point of a slab in our DFT code, 3 runs (108 to 268 atoms): 44 to 264 s each on 16 vCPUs (Intel Xeon)."]}